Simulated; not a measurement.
{"formula": "CaSe2", "space_group": "Pa-3", "property": "Bader charges", "method": {"name": "r²SCAN+rVV10, with Bader's analysis of the density", "program": "our DFT code", "known_error": "In our tests on over 100 crystals, our DFT code's and VASP's mean charges of an element differed by 0.01 e in the median, and by about 0.3 e at most, in perchlorates, where our DFT code's match a calculation with all the electrons."}, "notes": ["A Bader charge is not an oxidation state: in a salt it's usually smaller, and in an alloy it also counts how the atoms share the space.", "Our own script averages the atoms' charges, and gives any maximum of the density on a bond between two like atoms of a non-metal or metalloid to those atoms.", "The remaining notes are on the crystal's structure and ground state.", "The gap in r²SCAN+rVV10 is typically 20 to 30% too narrow, by our tests."], "values": {"mean_charges_e": {"Ca": 1.51, "Se": -0.75}, "mean_basin_volumes_Å3": {"Ca": 14.1, "Se": 34.8}}, "structure": {"cell": {"a": 6.942}, "sites": [["Ca", "4a", 0, 0, 0], ["Se", "8c", 0.4008, 0.4008, 0.4008]], "relaxed_in": "r²SCAN+rVV10", "starting_structure": "a guess, made by putting other elements into another crystal's structure, and relaxing or resizing it with learned potentials"}, "ground_state": {"method": "r²SCAN+rVV10", "program": "our DFT code", "energy_above_hull_meV_per_atom": 98, "magnetic_order": "none"}, "run_times": {"this_property": ["Our DFT code, r²SCAN+rVV10 single point with Bader charges (12 atoms, 108 k-points): 19 s on 4 vCPUs (Intel Xeon)."]}}